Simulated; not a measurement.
{"formula": "UH2Te", "space_group": "Pmmn", "property": "orbital make-up of the electronic states", "method": {"name": "r²SCAN, with Löwdin's projections of the states", "program": "our DFT code", "known_error": "In our tests on 61 crystals, our DFT code and VASP agreed within 0.05 eV on a centre and 1 point on a share nine times in ten, but another choice of orbitals often changes a share by 10 to 60% of itself, and typically moves a centre by 0.1 eV, or by 0.3 for an early metal's d and 0.7 for a metal's p."}, "notes": ["Our DFT code projects the states on free atoms' orbitals, made orthogonal by Löwdin's method, and our own script averages over energy, so counts and shares are approximate.", "A shell's centre is the mean energy of the middle 80% of its filled states, over all its element's atoms, and its marks are the means around their 10% and 90% points. Its count includes its share of the bonds, so a formally empty shell has one too.", "Energies are from the valence-band top, and states are counted down to −12 eV, or −17 for U 6d, Te 5s and Te 5p. A shell may have gaps between its marks, so its centre is a mean and needn't be a level. Weight in a distant band can pull a mark far out, and the centre too.", "In reality the 5f states of U are much changed by spin–orbit coupling and by correlation, which are left out, so their figures are only a rough guide.", "The shares of the highest filled and the lowest empty state are means over any states that are degenerate with them. Those within 0.3 eV can differ, since a flatter band nearby can outweigh that state.", "The rest of the states lies in shells that aren't named, such as most elements' outer s, or in no orbital, as between the atoms. Most metals' empty p shells aren't projected on, so their neighbours' counts and shares take in part of that weight.", "The d shell of U is wide enough to take in part of the neighbours' states, so its weight in the filled states can be too high.", "These states are calculated without spin–orbit coupling, which would split Te 5p.", "The remaining notes are on the crystal's structure and ground state.", "A partly filled 5f shell has several states in r²SCAN, and a calculation can end in one that is up to 0.1 eV per atom above the lowest, with another gap and another ranking of the magnetic orders.", "The ground state's moments on uranium are the spins alone, without the orbital moments that spin–orbit coupling brings. The real moments on uranium, and their order, may be quite different, or they may vanish.", "r²SCAN puts the filled 5f levels of uranium too high and the empty ones too low, so the real gap may be much wider than r²SCAN's.", "r²SCAN can choose the wrong magnetic order, or give one to a crystal that really has none."], "caution": "The crystal's structure or ground state is in some doubt; see the notes after the results.", "values": {"filled_shells": {"U 6d": {"electrons_per_atom": 2.6, "centre_eV": null, "lower_mark_eV": null, "upper_mark_eV": -1.5}, "U 5f": {"electrons_per_atom": 3.0, "centre_eV": -0.87, "lower_mark_eV": -2.8, "upper_mark_eV": -0.3}, "H 1s": {"electrons_per_atom": 1.0, "centre_eV": -4.26, "lower_mark_eV": -6.0, "upper_mark_eV": -2.1}, "Te 5s": {"electrons_per_atom": 1.6, "centre_eV": -11.03, "lower_mark_eV": -11.7, "upper_mark_eV": -9.1}, "Te 5p": {"electrons_per_atom": 4.1, "centre_eV": -2.45, "lower_mark_eV": -4.9, "upper_mark_eV": -1.0}}, "shares_within_0.3_eV_of_the_valence_band_top_percent": {"U 5f": 80, "Te 5p": 14, "U 6d": 4, "H 1s": 1, "the rest": 1}, "shares_within_0.3_eV_of_the_conduction_band_bottom_percent": {"U 5f": 87, "U 6d": 5, "Te 5p": 5, "H 1s": 1, "the rest": 1}, "shares_of_the_highest_filled_state_percent": {"Te 5p": 73, "U 5f": 19, "U 6d": 6, "the rest": 2}, "shares_of_the_lowest_empty_state_percent": {"U 5f": 89, "U 6d": 8, "Te 5p": 1, "H 1s": 1}}, "structure": {"origin_choice": 2, "cell": {"a": 3.858, "b": 6.008, "c": 5.294}, "sites": [["U", "2a", 0.25, 0.25, 0.1256], ["H", "4e", 0.25, 0.5556, 0.894], ["Te", "2b", 0.25, 0.75, 0.3788]], "relaxed_in": "r²SCAN", "starting_structure": "a guess, made by putting other elements into another crystal's structure, and relaxing or resizing it with learned potentials"}, "ground_state": {"method": "r²SCAN", "program": "our DFT code", "energy_above_hull_meV_per_atom": 21, "magnetic_order": "antiferromagnetic"}, "notes_on_the_results": {"notes": ["Part of U 6d lies far down, among the s bands, which pull its lower mark down to −8.5 eV, and can pull its centre too, which comes out at −3.94 eV, so neither is given as a value.", "The remaining notes are on the crystal's structure and ground state.", "In its magnetic order, a distortion shifts atoms by up to 0.04 Å, which is averaged out in the structure that is given."]}, "run_times": {"this_property": ["Our DFT code, r²SCAN single point with density of states (32 atoms, 72 k-points, 440-point k-mesh for the density of states, spin-polarised): 4.3 min on 16 vCPUs (Intel Xeon)."]}}